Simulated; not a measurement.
{"formula": "Ti6AgBi2", "space_group": "P-62m", "property": "a calculation that gave no result", "of": {"calculation": "the spins' linear response", "settings": {"transition": "Néel", "functional": "r2SCAN"}}, "method": {"name": "the spins' linear response, for the crystal as relaxed in r²SCAN", "program": "dft"}, "caution": "The crystal's structure or ground state is in some doubt; see the notes after the results.", "structure": {"cell": {"a": 7.401, "c": 3.657}, "sites": [["Ti", "3f", 0.3956, 0, 0], ["Ti", "3g", 0.752, 0, 0.5], ["Ag", "1a", 0, 0, 0], ["Bi", "2d", "1/3", "2/3", 0.5]], "relaxed_in": "r²SCAN", "starting_structure": "a guess, made by putting other elements into a known structure and scaling its cell"}, "ground_state": {"method": "r²SCAN", "program": "dft", "energy_above_hull_meV_per_atom": 143, "magnetic_order": "antiferromagnetic", "kind_of_order_is_decided_in_this_method": false}, "notes_on_the_results": {"notes": ["The calculation in r²SCAN gave no ordering temperature. The response couldn't be completed, as happens where a moment dies on the finer mesh or the state is unstable, so there are no values.", "The remaining notes are on the crystal's structure and ground state.", "The magnetic order is undecided, since the lowest states are too close to rank with confidence. DFT often gives a metal weak moments that the real one lacks, so this one's may not be real."]}, "run_times": {"this_calculation": ["r²SCAN single point (18 atoms, 48 k-points, spin-polarised, light settings): 32 s on 4 vCPUs (Intel Xeon).", "r²SCAN single point with exchange couplings, stopped by an error (18 atoms, 256 k-points, spin-polarised): 2.6 h on 16 vCPUs (Intel Xeon).", "Together these used 41 vCPU-hours."]}}